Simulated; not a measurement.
{"formula": "Zr2RuPt5", "space_group": "Pbam", "property": "orbital make-up of the electronic states", "method": {"name": "r²SCAN, with Löwdin's projections of the states", "program": "our DFT code", "known_error": "In our tests on 61 crystals, our DFT code and VASP agreed within 0.05 eV on a centre and 1 point on a share nine times in ten, but another choice of orbitals often changes a share by 10 to 60% of itself, and typically moves a centre by 0.1 eV, or by 0.3 for an early metal's d and 0.7 for a metal's p."}, "notes": ["Our DFT code projects the states on free atoms' orbitals, made orthogonal by Löwdin's method, and our own script averages over energy, so counts and shares are approximate.", "A shell's centre is the mean energy of the middle 80% of its filled states, over all its element's atoms, and its marks are the means around their 10% and 90% points. Its count includes its share of the bonds, so a formally empty shell has one too.", "Energies are from the Fermi level, and states are counted down to −12 eV, or −17 for Zr 4d. A shell may have gaps between its marks, so its centre is a mean and needn't be a level. Weight in a distant band can pull a mark far out, and the centre too.", "Densities of states are of both spins, and are converged to about 5%, except beside narrow peaks and in dips. Those at the Fermi level are averaged over about 0.1 eV, so beside a steep edge they take in its tail.", "The rest of the states lies in shells that aren't named, such as most elements' outer s, or in no orbital, as between the atoms. Most metals' empty p shells aren't projected on, so their neighbours' counts and shares take in part of that weight.", "These states are calculated without spin–orbit coupling, which would split Pt 5d."], "values": {"filled_shells": {"Zr 4d": {"electrons_per_atom": 2.9, "centre_eV": -3.49, "lower_mark_eV": -6.1, "upper_mark_eV": -0.9}, "Ru 4d": {"electrons_per_atom": 7.4, "centre_eV": -2.18, "lower_mark_eV": -5.1, "upper_mark_eV": -0.5}, "Pt 5d": {"electrons_per_atom": 8.9, "centre_eV": -3.75, "lower_mark_eV": -5.8, "upper_mark_eV": -1.4}}, "states_at_the_fermi_level_per_eV_per_atom": 0.58, "mean_states_per_eV_per_atom_in_ranges_from_the_fermi_level": {"−1.5 to 0 eV": 0.79, "−0.3 to 0 eV": 0.64, "0 to 0.3 eV": 0.47, "0 to 1.5 eV": 0.25}, "shares_at_the_fermi_level_percent": {"Pt 5d": 56, "Ru 4d": 28, "Zr 4d": 8, "the rest": 9}, "states_at_the_fermi_level_per_eV_per_atom_of_its_element": {"Zr 4d": 0.18, "Ru 4d": 1.29, "Pt 5d": 0.52}}, "structure": {"cell": {"a": 5.681, "b": 11.371, "c": 3.969}, "sites": [["Zr", "4g", 0.2387, 0.1212, 0], ["Ru", "2b", 0, 0, 0.5], ["Pt", "2d", 0, 0.5, 0.5], ["Pt", "4g", 0.2476, 0.3764, 0], ["Pt", "4h", 0.0072, 0.7508, 0.5]], "relaxed_in": "r²SCAN", "starting_structure": "a guess, made by putting other elements into another crystal's structure, and relaxing or resizing it with learned potentials"}, "ground_state": {"method": "r²SCAN", "program": "our DFT code", "energy_above_hull_meV_per_atom": 6, "magnetic_order": "none"}, "notes_on_the_results": {"notes": ["Within 1.5 eV of the Fermi level the density of states, per eV and atom and averaged over about 0.1 eV, is highest (1.14) at the lower end of that range. Within 1.5 eV of the Fermi level it is lowest (0.036) at +0.90 eV."]}, "run_times": {"this_property": ["Our DFT code, r²SCAN single point with density of states (16 atoms, 162 k-points, 1,224-point k-mesh for the density of states): 41 s on 16 vCPUs (AMD EPYC)."]}}